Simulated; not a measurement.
{"material": "Ia-3 Gd₂O₃(110) on Fm-3m Na₂S(110)", "family": "junctions of semiconductors and insulators", "design": {"substrate": "Na2S", "film": "Gd2O3", "fit": 1}, "method": "One abrupt interface between two stoichiometric slabs in vacuum, at 0 K, with the film strained to the substrate. Indices are on the axes of each space group's standard setting. Each crystal was relaxed beforehand in r²SCAN+rVV10 in VASP. The learned potential PET-MAD ranked its faces and endings, and with D3 chose the arrangement, and but for magnetic metals and some other magnets set the film's thinning and inner displacements and each slab's far face, which DFT holds as they are. r²SCAN+rVV10 in our DFT code (PAW, 480 eV, dipole correction) relaxed up to 6 Å on each side of the interface, and the same atoms of each slab alone, for up to three pairs of endings. The values are those of the pair with the highest work of separation less the cost of its two cuts, which is the potential's less what the bare slabs gain in DFT. Band edges are those of the unstrained bulk crystals in HSE06, plus any spin–orbit shift from r²SCAN in VASP, lined up by the atoms' potentials in each slab's middle, and followed to the interface along any field there.", "check_against_measurements": {"summary": "The valence offsets were compared with published measurements on 103 pairs, whatever face was measured, and the conduction offsets on 40, many of them derived from measured gaps. They were 0.91 and 0.93 eV off (root mean square). Half of the valence offsets were within 0.38 eV, but 19 missed by over 1 eV, and the worst by 3.9 eV. Sorted afterwards, those with a face that is said to be made neutral by a partly filled plane, or with a warning of a field, did no better than predicting no change, and those with a gap of over 6 eV were about 1.2 eV off. The work and the dipole are unchecked. About a fifth of the library was added after this comparison: most of its magnets, ordered alloys and semimetals, every crystal of over 24 atoms, and those with Pr, Nd or a noble gas.", "properties": {"valence offset": {"bar": "missed, with a mean error in a change of 0.92 eV, against a bar of 0.35 and 1.76 for predicting no change", "least_change_taken_as_resolved": "0.95 eV"}, "conduction offset": {"bar": "missed, with a mean error in a change of 0.70 eV, against a bar of 0.35 and 1.42 for predicting no change", "least_change_taken_as_resolved": "0.95 eV"}}}, "known_limit": "Where our DFT code holds a lanthanide's 4f shell in the core, it uses pslibrary's PAW files with an added f projector. That projector was set by agreement with VASP, so a repeat in VASP isn't wholly independent. Our DFT code often warns that a k-mesh, which is shifted off Γ, lacks the crystal's symmetry. For 107 bulk crystals with that warning, the HSE06 gaps were within 0.1 eV of VASP's. Its effect on the slabs is untested.", "warnings": ["The 4f electrons of Gd are held in the core, as for a trivalent atom, by pslibrary's PAW files with an added f projector that was set by agreement with VASP.", "Only those faces of Gd₂O₃ that have small cells were tried, so it may have one of lower energy.", "Nothing tests how far the two crystals would react in time, or whether this interface could be grown. Other faces, endings or oxygen contents can give very different values."], "caution": "Some of these results are doubtful; see the notes after them.", "substrate": {"formula": "Na2S", "space_group": "Fm-3m", "lattice_lengths_A": [6.476, 6.476, 6.476], "face": "(110)", "cells_in_the_ending": 1, "outer_planes_before_relaxing": "Na₂S, Na₂S at 2.3 Å", "on_the_relaxed_bare_face": "each element's outermost atom lies at a depth of 0.0 Å for Na and 0.0 Å for S", "hse06_gap_eV": 3.59, "r2scan_rvv10_gap_without_spin_orbit_coupling_eV": 3.07, "spin_orbit_coupling_included": false, "bare_ionisation_energy_eV": 5.49, "bare_electron_affinity_eV": 1.91}, "film": {"formula": "Gd2O3", "space_group": "Ia-3", "lattice_lengths_A": [10.717, 10.717, 10.717], "face": "(110)", "cells_in_the_ending": 1, "outer_planes_before_relaxing": "Gd₃O₃, GdO₃ at 0.4 Å, GdO₃ at 1.9 Å, Gd₃O₂ at 2.2 Å", "on_the_relaxed_bare_face": "each element's outermost atom lies at a depth of 0.0 Å for O and 0.1 Å for Gd", "note": "The lattice lengths are the unstrained crystal's, and the bare levels the strained film's.", "hse06_gap_eV": 5.39, "r2scan_rvv10_gap_without_spin_orbit_coupling_eV": 4.34, "spin_orbit_coupling_included": true, "bare_ionisation_energy_eV": 5.83, "bare_electron_affinity_eV": 0.44}, "fit": "2 cells of Gd₂O₃(110) on 6 of Na₂S(110), with [001] along [1-1-1], in 177.9 Å² and 344 atoms; the film is strained by +4.7% and +4.7% in the plane and −2.9% along its normal", "values": {"valence_offset_eV": -0.69, "conduction_offset_eV": 1.12, "work_of_separation_J_per_m2": 0.79, "shortest_distance_across_A": 2.18, "interface_dipole_eV": -0.35, "alignment": "straddling (type I), with the lower conduction edge in Na₂S and the higher valence edge in Na₂S"}, "standard_errors": {}, "definitions": {"valence_offset_eV": "The film's valence edge less the substrate's.", "conduction_offset_eV": "The film's conduction edge less the substrate's.", "work_of_separation_J_per_m2": "The energy to part the interface into two relaxed slabs, with the film still strained.", "shortest_distance_across_A": "The shortest distance between an atom of the substrate and one of the film.", "interface_dipole_eV": "How far joining raises the film's levels against the substrate's, from where a common vacuum level puts them."}, "search": ["the learned potential PET-MAD, with D3's dispersion, relaxed 32 placings of 2 pairs of endings, and has a work of separation of 0.89 J/m² for this one", "Na₂S ends, before relaxing and in one cell of its face, in Na₂S, Na₂S at 2.3 Å", "Gd₂O₃ ends, before relaxing and in one cell of its face, in Gd₃O₃, GdO₃ at 0.4 Å, GdO₃ at 1.9 Å, Gd₃O₂ at 2.2 Å", "the potential has no spin, and was given Y in place of Gd"], "other_endings": ["in the same DFT with Gd₂O₃ ending in GdO₃, Gd₃O₂ at 0.4 Å, O at 0.6 Å, Gd₃O₃ at 2.1 Å, which ranks 0.04 J/m² behind: valence offset −0.80 eV, conduction offset +1.01 eV, dipole −0.30 eV and work of separation 0.74 J/m², with a bare ionisation energy of 5.99 eV for Gd₂O₃ and O–Na nearest across (its joined cell's furthest atom, of Na, moved 1.94 Å; less sure, for a rearranged joined cell)"], "bonding": "shortest distance across 2.18 Å (O–Na, the film's atom first); contacts within 1.17 times their covalent radii and 0.7 Å of both atoms' shortest: O–Na 6.2 per nm² at 2.18–2.45 Å, Gd–S 3.4 per nm² at 2.71–3.35 Å, Gd–Na 1.1 per nm² at 3.28–3.39 Å", "structure": {"cell_A": [[9.158, 6.476, 0.0], [-9.158, 12.952, 0.0], [0.0, 0.0, 48.0]], "symbols": "Na Na S Na Na S Na Na S Na Na S Na Na S Na Na S Na Na S Na Na S Na Na S Na Na S Na Na S Na Na S Na Na S Na Na S Na Na S Na Na S Na Na S Na Na S Na Na S Na Na S Na Na S Na Na S Na Na S Na Na S Na Na S Na Na S Na Na S Na Na S Na Na S Na Na S Na Na S Na Na S Na Na S Na Na S Na Na S Na Na S Na Na S Na Na S Na Na S Na Na S Na Na S Na Na S Na Na S Na Na S Na Na S Na Na S Na Na S Na Na S O Gd O O Gd Gd O O Gd O Gd O O O Gd Gd O O O Gd O Gd O O Gd Gd O O Gd O Gd O O O Gd Gd O O O Gd O Gd O O Gd Gd O O Gd O Gd O O O Gd Gd O O O Gd O Gd O O Gd Gd O O Gd O Gd O O O Gd Gd O O O Gd O Gd O O Gd Gd O O Gd O Gd O O O Gd Gd O O O Gd O Gd O O Gd Gd O O Gd O Gd O O O Gd Gd O O O Gd O Gd O O Gd Gd O O Gd O Gd O O O Gd Gd O O O Gd O Gd O O Gd Gd O O Gd O Gd O O O Gd Gd O O O Gd O Gd O O Gd Gd O O Gd O Gd O O O Gd Gd O O O Gd O Gd O O Gd Gd O O Gd O Gd O O O Gd Gd O O O Gd", "substrate_atoms": 144, "positions_from_the_learned_potential_A": [[-4.58, 11.2, 6.62], [-4.58, 8.22, 6.62], [-2.28, 9.71, 6.65], [-2.29, 8.1, 8.88], [-2.29, 11.33, 8.88], [-4.58, 6.48, 8.8], [-4.58, 11.33, 11.15], [-4.58, 8.09, 11.15], [-2.29, 9.71, 11.15], [-2.29, 8.09, 13.44], [-2.29, 11.33, 13.44], [4.58, 12.95, 13.44], [-4.58, 11.33, 15.73], [-4.58, 8.09, 15.73], [-2.29, 9.71, 15.73], [-2.29, 8.09, 18.02], [-2.29, 11.33, 18.02], [4.58, 12.95, 18.02], [-4.56, 11.23, 20.32], [-4.57, 8.18, 20.36], [-2.22, 9.64, 20.46], [-1.2, 8.13, 23.39], [-2.73, 11.0, 23.32], [-4.49, 6.44, 22.38], [4.58, 4.72, 6.62], [-4.58, 14.7, 6.62], [-2.28, 16.19, 6.65], [-2.29, 14.58, 8.88], [-2.29, 17.8, 8.88], [-4.58, 12.95, 8.8], [4.58, 4.86, 11.15], [-4.58, 14.57, 11.15], [-2.29, 16.19, 11.15], [-2.29, 14.57, 13.44], [-2.29, 17.81, 13.44], [-4.58, 12.95, 13.44], [4.58, 4.86, 15.73], [-4.58, 14.57, 15.73], [-2.29, 16.19, 15.73], [-2.29, 14.57, 18.02], [6.87, 4.86, 18.02], [-4.58, 12.95, 18.02], [4.74, 5.07, 20.46], [-4.62, 14.61, 20.16], [-2.26, 16.2, 20.39], [-2.49, 13.89, 21.83], [-1.13, 17.29, 22.87], [-4.73, 12.69, 22.56], [0.0, 4.72, 6.62], [0.0, 1.75, 6.62], [2.29, 3.24, 6.65], [2.29, 1.63, 8.88], [2.29, 4.85, 8.88], [-0.0, 0.0, 8.8], [0.0, 4.86, 11.15], [-0.0, 1.62, 11.15], [2.29, 3.24, 11.15], [-6.87, 14.57, 13.44], [2.29, 4.86, 13.44], [0.0, 0.0, 13.44], [0.0, 4.86, 15.73], [0.0, 1.62, 15.73], [2.29, 3.24, 15.73], [-6.87, 14.57, 18.02], [2.29, 4.86, 18.02], [0.0, 0.0, 18.02], [0.15, 4.68, 20.21], [-0.07, 1.75, 20.21], [2.45, 3.31, 20.29], [-6.64, 14.51, 22.33], [2.49, 4.94, 22.67], [0.1, 0.2, 22.31], [0.0, 11.2, 6.62], [0.0, 8.22, 6.62], [2.29, 9.71, 6.65], [2.29, 8.1, 8.88], [2.29, 11.33, 8.88], [-0.0, 6.48, 8.8], [0.0, 11.33, 11.15], [0.0, 8.09, 11.15], [2.29, 9.71, 11.15], [2.29, 8.09, 13.44], [2.29, 11.33, 13.44], [-0.0, 6.48, 13.44], [-0.0, 11.33, 15.73], [0.0, 8.09, 15.73], [2.29, 9.71, 15.73], [2.29, 8.09, 18.02], [2.29, 11.33, 18.02], [-0.0, 6.48, 18.02], [0.0, 11.33, 20.51], [-0.02, 8.09, 20.18], [2.15, 9.68, 20.23], [1.76, 8.15, 22.55], [4.56, 10.33, 23.24], [-0.02, 5.83, 22.58], [0.0, 17.67, 6.62], [0.0, 14.7, 6.62], [-6.86, 9.71, 6.65], [2.29, 14.58, 8.88], [-6.87, 11.33, 8.88], [-0.0, 12.95, 8.8], [0.0, 17.81, 11.15], [-0.0, 14.57, 11.15], [2.29, 16.19, 11.15], [2.29, 14.57, 13.44], [-6.87, 11.33, 13.44], [-0.0, 12.95, 13.44], [0.0, 17.81, 15.73], [0.0, 14.57, 15.73], [2.29, 16.19, 15.73], [2.29, 14.57, 18.02], [-6.87, 11.33, 18.02], [-0.0, 12.95, 18.02], [0.01, 17.85, 20.17], [0.09, 14.57, 20.31], [2.25, 16.18, 20.34], [2.36, 14.23, 22.76], [-7.07, 11.39, 22.52], [-0.09, 13.08, 22.68], [4.58, 11.2, 6.62], [4.58, 8.22, 6.62], [-2.28, 3.24, 6.65], [6.87, 8.1, 8.88], [-2.29, 4.85, 8.88], [4.58, 6.48, 8.8], [4.58, 11.33, 11.15], [4.58, 8.09, 11.15], [6.87, 9.71, 11.15], [6.87, 8.09, 13.44], [-2.29, 4.86, 13.44], [4.58, 6.48, 13.44], [4.58, 11.33, 15.73], [4.58, 8.09, 15.73], [6.87, 9.71, 15.73], [6.87, 8.09, 18.02], [-2.29, 4.86, 18.02], [4.58, 6.48, 18.02], [4.25, 11.36, 20.24], [4.52, 8.29, 20.14], [6.81, 9.79, 20.27], [6.95, 7.92, 23.01], [-2.27, 5.86, 21.22], [4.29, 7.27, 22.54], [2.32, 6.52, 41.38], [-4.94, 14.27, 41.16], [4.46, 3.5, 41.31], [8.6, 6.13, 41.11], [2.3, 4.34, 41.0], [6.83, 7.46, 41.01], [4.86, 8.74, 41.06], [0.13, 14.61, 40.79], [0.27, 7.2, 40.87], [2.2, 1.84, 40.8], [3.59, 7.35, 39.76], [-1.22, 2.12, 39.6], [-3.64, 14.59, 39.49], [5.81, 6.4, 39.47], [5.42, 4.02, 39.39], [0.74, 10.45, 39.52], [-1.43, 16.57, 39.3], [3.22, 4.99, 39.16], [1.4, 8.17, 39.25], [-1.31, 14.22, 39.2], [2.27, 11.35, 37.88], [6.67, 7.78, 37.75], [4.36, 8.38, 37.81], [0.29, 5.08, 37.63], [-0.07, 7.48, 37.56], [-4.64, 13.95, 37.54], [8.77, 6.64, 37.5], [-4.44, 16.26, 37.32], [2.38, 3.95, 37.35], [-2.34, 13.25, 37.27], [1.26, 10.46, 36.01], [-1.5, 16.5, 35.96], [5.9, 6.76, 35.95], [1.31, 8.04, 35.83], [3.65, 7.66, 35.79], [-0.88, 14.17, 35.78], [3.23, 5.32, 35.74], [3.54, 10.07, 35.62], [1.1, 3.09, 35.61], [5.51, 4.47, 35.57], [-2.22, 3.33, 34.25], [-0.25, 17.41, 34.17], [-0.06, 10.1, 34.17], [4.4, 3.12, 34.04], [6.81, 7.46, 33.95], [2.24, 4.22, 33.95], [0.07, 5.32, 33.85], [4.53, 8.06, 33.72], [4.72, 10.47, 33.72], [6.69, 5.11, 33.64], [-1.04, 13.69, 32.32], [3.37, 5.36, 32.28], [0.92, 8.09, 32.27], [1.24, 3.12, 32.15], [0.81, 10.5, 32.1], [5.35, 3.99, 32.11], [3.15, 10.12, 32.06], [7.73, 8.17, 31.94], [-3.19, 14.62, 31.93], [3.21, 7.69, 31.89], [6.85, 4.88, 30.57], [2.09, 4.49, 30.49], [-0.25, 14.83, 30.49], [4.84, 8.3, 30.36], [-4.64, 13.94, 30.27], [-0.06, 7.46, 30.27], [4.21, 3.39, 30.17], [0.14, 9.81, 30.04], [6.96, 7.2, 30.04], [2.2, 6.8, 29.96], [-3.32, 16.96, 28.72], [3.09, 10.0, 28.61], [1.33, 3.49, 28.6], [-3.25, 14.47, 28.54], [-0.96, 14.1, 28.52], [3.71, 7.68, 28.46], [-1.31, 2.12, 28.45], [-1.04, 16.56, 28.28], [5.66, 6.36, 28.36], [0.92, 10.95, 28.32], [2.39, 6.58, 26.78], [-4.84, 14.08, 26.87], [4.42, 3.55, 27.04], [8.93, 6.36, 26.77], [2.21, 4.17, 26.58], [6.84, 7.57, 26.63], [4.71, 8.52, 26.52], [-0.01, 14.51, 26.48], [0.09, 7.42, 26.31], [2.08, 1.82, 26.21], [3.9, 6.84, 25.15], [-1.15, 2.22, 25.01], [-3.51, 14.6, 25.22], [5.89, 6.04, 25.35], [5.46, 3.88, 25.15], [0.52, 10.78, 25.0], [-1.42, 16.41, 24.86], [3.39, 4.68, 24.7], [0.79, 8.75, 24.45], [-1.44, 14.09, 24.91], [-6.84, 9.75, 41.38], [4.22, 11.03, 41.16], [-4.7, 6.74, 41.31], [-0.56, 9.37, 41.11], [2.3, 14.05, 41.0], [-2.33, 10.7, 41.01], [-4.3, 11.98, 41.06], [0.13, 4.9, 40.79], [0.27, 16.92, 40.87], [2.2, 11.55, 40.8], [-5.57, 10.58, 39.76], [-1.22, 11.83, 39.6], [5.52, 11.36, 39.49], [-3.35, 9.63, 39.47], [-3.74, 7.26, 39.39], [0.74, 0.74, 39.52], [-1.43, 6.86, 39.3], [3.22, 14.71, 39.16], [-7.75, 11.41, 39.25], [-1.31, 4.51, 39.2], [2.27, 1.63, 37.88], [-2.48, 11.02, 37.75], [-4.8, 11.62, 37.81], [0.29, 14.79, 37.63], [-0.07, 17.19, 37.56], [4.52, 10.71, 37.54], [-0.39, 9.88, 37.5], [-4.44, 6.55, 37.32], [2.38, 13.67, 37.35], [-2.34, 3.54, 37.27], [-7.9, 13.7, 36.01], [-1.5, 6.79, 35.96], [-3.26, 9.99, 35.95], [-7.85, 11.28, 35.83], [-5.5, 10.9, 35.79], [-0.88, 4.45, 35.78], [-5.93, 8.56, 35.74], [-5.61, 13.31, 35.62], [1.1, 12.8, 35.61], [-3.65, 7.7, 35.57], [-2.22, 13.05, 34.25], [-0.25, 7.69, 34.17], [-0.06, 0.38, 34.17], [4.4, 12.84, 34.04], [-2.35, 10.7, 33.95], [2.24, 13.94, 33.95], [0.07, 15.03, 33.85], [-4.63, 11.3, 33.72], [-4.44, 13.71, 33.72], [-2.47, 8.35, 33.64], [-1.04, 3.98, 32.32], [-5.79, 8.59, 32.28], [0.92, 17.81, 32.27], [1.24, 12.84, 32.15], [0.81, 0.79, 32.1], [-3.8, 7.23, 32.11], [-6.0, 13.36, 32.06], [-1.43, 11.4, 31.94], [-3.19, 4.9, 31.93], [-5.95, 10.93, 31.89], [-2.31, 8.12, 30.57], [2.09, 14.2, 30.49], [-0.25, 5.11, 30.49], [-4.32, 11.53, 30.36], [4.52, 10.7, 30.27], [-0.06, 17.18, 30.27], [4.21, 13.1, 30.17], [-9.02, 13.05, 30.04], [-2.2, 10.44, 30.04], [-6.96, 10.04, 29.96], [-3.3, 7.22, 28.68], [-6.11, 13.27, 28.65], [1.31, 13.17, 28.67], [-3.22, 4.79, 28.51], [-0.91, 4.46, 28.45], [-5.47, 10.92, 28.53], [-1.37, 11.82, 28.49], [-0.98, 6.88, 28.28], [-3.54, 9.53, 28.35], [0.93, 1.25, 28.3], [-6.81, 9.79, 27.03], [4.36, 10.88, 26.85], [-4.73, 6.78, 26.94], [-0.25, 9.71, 26.82], [2.23, 13.93, 26.67], [-2.47, 10.65, 26.66], [-4.53, 11.78, 26.64], [0.01, 4.87, 26.39], [0.13, 16.92, 26.37], [2.09, 11.59, 26.26], [-5.67, 10.4, 25.23], [-1.4, 11.86, 25.2], [5.61, 11.19, 25.07], [-3.48, 9.51, 25.0], [-3.92, 7.29, 24.94], [0.66, 0.67, 25.0], [-1.71, 6.9, 25.21], [3.11, 14.74, 24.81], [-7.6, 11.51, 24.84], [-1.41, 4.64, 24.78]], "relaxed_positions_A": [[-4.58, 11.2, 6.62], [-4.58, 8.22, 6.62], [-2.28, 9.71, 6.65], [-2.29, 8.1, 8.88], [-2.29, 11.33, 8.88], [-4.58, 6.48, 8.8], [-4.58, 11.33, 11.15], [-4.58, 8.09, 11.15], [-2.29, 9.71, 11.15], [-2.29, 8.09, 13.44], [-2.29, 11.33, 13.44], [4.58, 12.95, 13.44], [-4.58, 11.33, 15.73], [-4.58, 8.09, 15.73], [-2.29, 9.71, 15.73], [-2.29, 8.09, 18.02], [-2.29, 11.33, 18.02], [4.58, 12.95, 18.02], [-4.56, 11.23, 20.34], [-4.58, 8.17, 20.39], [-2.23, 9.63, 20.46], [-1.17, 8.16, 23.46], [-2.69, 11.01, 23.35], [-4.53, 6.4, 22.38], [4.58, 4.72, 6.62], [-4.58, 14.7, 6.62], [-2.28, 16.19, 6.65], [-2.29, 14.58, 8.88], [-2.29, 17.8, 8.88], [-4.58, 12.95, 8.8], [4.58, 4.86, 11.15], [-4.58, 14.57, 11.15], [-2.29, 16.19, 11.15], [-2.29, 14.57, 13.44], [-2.29, 17.81, 13.44], [-4.58, 12.95, 13.44], [4.58, 4.86, 15.73], [-4.58, 14.57, 15.73], [-2.29, 16.19, 15.73], [-2.29, 14.57, 18.02], [6.87, 4.86, 18.02], [-4.58, 12.95, 18.02], [4.74, 5.1, 20.48], [-4.61, 14.62, 20.16], [-2.27, 16.19, 20.42], [-2.5, 13.86, 21.84], [-1.14, 17.31, 22.89], [-4.74, 12.68, 22.59], [0.0, 4.72, 6.62], [0.0, 1.75, 6.62], [2.29, 3.24, 6.65], [2.29, 1.63, 8.88], [2.29, 4.85, 8.88], [-0.0, 0.0, 8.8], [0.0, 4.86, 11.15], [0.0, 1.62, 11.15], [2.29, 3.24, 11.15], [-6.87, 14.57, 13.44], [2.29, 4.86, 13.44], [0.0, 0.0, 13.44], [0.0, 4.86, 15.73], [0.0, 1.62, 15.73], [2.29, 3.24, 15.73], [-6.87, 14.57, 18.02], [2.29, 4.86, 18.02], [0.0, 0.0, 18.02], [0.15, 4.69, 20.21], [-0.09, 1.76, 20.22], [2.45, 3.31, 20.29], [-6.66, 14.5, 22.31], [2.48, 4.95, 22.67], [0.09, 0.2, 22.31], [0.0, 11.2, 6.62], [0.0, 8.22, 6.62], [2.29, 9.71, 6.65], [2.29, 8.1, 8.88], [2.29, 11.33, 8.88], [-0.0, 6.48, 8.8], [0.0, 11.33, 11.15], [0.0, 8.09, 11.15], [2.29, 9.71, 11.15], [2.29, 8.09, 13.44], [2.29, 11.33, 13.44], [0.0, 6.48, 13.44], [0.0, 11.33, 15.73], [0.0, 8.09, 15.73], [2.29, 9.71, 15.73], [2.29, 8.09, 18.02], [2.29, 11.33, 18.02], [0.0, 6.48, 18.02], [0.01, 11.32, 20.5], [-0.02, 8.08, 20.2], [2.16, 9.68, 20.23], [1.8, 8.16, 22.54], [4.57, 10.3, 23.26], [-0.0, 5.89, 22.56], [0.0, 17.67, 6.62], [0.0, 14.7, 6.62], [-6.86, 9.71, 6.65], [2.29, 14.58, 8.88], [-6.87, 11.33, 8.88], [-0.0, 12.95, 8.8], [0.0, 17.81, 11.15], [0.0, 14.57, 11.15], [2.29, 16.19, 11.15], [2.29, 14.57, 13.44], [-6.87, 11.33, 13.44], [0.0, 12.95, 13.44], [0.0, 17.81, 15.73], [0.0, 14.57, 15.73], [2.29, 16.19, 15.73], [2.29, 14.57, 18.02], [-6.87, 11.33, 18.02], [0.0, 12.95, 18.02], [0.01, 17.85, 20.17], [0.1, 14.57, 20.32], [2.25, 16.18, 20.33], [2.34, 14.2, 22.8], [-7.1, 11.37, 22.55], [-0.09, 13.04, 22.65], [4.58, 11.2, 6.62], [4.58, 8.22, 6.62], [-2.28, 3.24, 6.65], [6.87, 8.1, 8.88], [-2.29, 4.85, 8.88], [4.58, 6.48, 8.8], [4.58, 11.33, 11.15], [4.58, 8.09, 11.15], [6.87, 9.71, 11.15], [6.87, 8.09, 13.44], [-2.29, 4.86, 13.44], [4.58, 6.48, 13.44], [4.58, 11.33, 15.73], [4.58, 8.09, 15.73], [6.87, 9.71, 15.73], [6.87, 8.09, 18.02], [-2.29, 4.86, 18.02], [4.58, 6.48, 18.02], [4.26, 11.35, 20.23], [4.53, 8.3, 20.14], [6.81, 9.81, 20.25], [6.94, 7.85, 23.09], [-2.28, 5.89, 21.24], [4.32, 7.24, 22.52], [2.32, 6.51, 41.5], [-4.94, 14.27, 41.28], [4.46, 3.5, 41.43], [8.6, 6.13, 41.23], [2.31, 4.34, 41.12], [6.83, 7.45, 41.13], [4.86, 8.74, 41.19], [0.14, 14.61, 40.91], [0.27, 7.2, 40.99], [2.2, 1.84, 40.92], [3.59, 7.34, 39.88], [-1.22, 2.11, 39.72], [-3.64, 14.59, 39.61], [5.81, 6.39, 39.59], [5.42, 4.02, 39.51], [0.74, 10.45, 39.64], [-1.43, 16.57, 39.42], [3.22, 4.99, 39.28], [1.41, 8.17, 39.37], [-1.31, 14.22, 39.32], [2.27, 11.34, 38.0], [6.67, 7.78, 37.87], [4.36, 8.38, 37.93], [0.29, 5.08, 37.75], [-0.06, 7.48, 37.68], [-4.64, 13.94, 37.66], [8.77, 6.64, 37.62], [-4.44, 16.26, 37.44], [2.38, 3.95, 37.47], [-2.34, 13.25, 37.39], [1.26, 10.46, 36.13], [-1.5, 16.5, 36.08], [5.9, 6.75, 36.07], [1.31, 8.04, 35.95], [3.66, 7.66, 35.91], [-0.88, 14.16, 35.9], [3.23, 5.32, 35.86], [3.55, 10.07, 35.74], [1.1, 3.09, 35.73], [5.51, 4.46, 35.69], [-2.22, 3.33, 34.37], [-0.25, 17.4, 34.29], [-0.06, 10.09, 34.29], [4.4, 3.12, 34.16], [6.81, 7.46, 34.07], [2.24, 4.22, 34.07], [0.07, 5.32, 33.97], [4.53, 8.06, 33.84], [4.72, 10.47, 33.84], [6.69, 5.11, 33.76], [-1.04, 13.69, 32.45], [3.37, 5.35, 32.4], [0.92, 8.09, 32.39], [1.24, 3.12, 32.27], [0.81, 10.5, 32.23], [5.36, 3.99, 32.23], [3.15, 10.12, 32.18], [7.73, 8.16, 32.06], [-3.19, 14.61, 32.06], [3.21, 7.69, 32.01], [6.85, 4.88, 30.69], [2.09, 4.48, 30.61], [-0.25, 14.82, 30.61], [4.84, 8.29, 30.48], [-4.63, 13.93, 30.39], [-0.06, 7.46, 30.39], [4.21, 3.39, 30.3], [0.14, 9.81, 30.16], [6.96, 7.2, 30.16], [2.2, 6.8, 30.08], [-3.31, 16.96, 28.79], [3.08, 9.97, 28.7], [1.33, 3.49, 28.69], [-3.26, 14.48, 28.62], [-0.96, 14.11, 28.6], [3.7, 7.67, 28.54], [-1.31, 2.11, 28.55], [-1.05, 16.55, 28.36], [5.64, 6.36, 28.44], [0.92, 10.95, 28.39], [2.38, 6.56, 26.87], [-4.83, 14.07, 26.94], [4.44, 3.55, 27.07], [8.93, 6.36, 26.83], [2.21, 4.18, 26.64], [6.83, 7.58, 26.7], [4.7, 8.53, 26.58], [-0.01, 14.52, 26.54], [0.12, 7.39, 26.39], [2.09, 1.81, 26.29], [3.85, 6.88, 25.17], [-1.15, 2.21, 25.05], [-3.49, 14.57, 25.26], [5.85, 6.06, 25.39], [5.44, 3.87, 25.15], [0.58, 10.77, 25.02], [-1.41, 16.43, 24.87], [3.35, 4.68, 24.72], [0.89, 8.7, 24.5], [-1.41, 14.08, 24.92], [-6.84, 9.75, 41.5], [4.22, 11.03, 41.28], [-4.7, 6.74, 41.43], [-0.56, 9.36, 41.23], [2.31, 14.05, 41.12], [-2.33, 10.69, 41.13], [-4.3, 11.97, 41.19], [0.14, 4.89, 40.91], [0.27, 16.91, 40.99], [2.2, 11.55, 40.92], [-5.56, 10.58, 39.88], [-1.22, 11.83, 39.72], [5.52, 11.35, 39.61], [-3.35, 9.63, 39.59], [-3.74, 7.25, 39.51], [0.74, 0.73, 39.64], [-1.43, 6.85, 39.42], [3.22, 14.7, 39.28], [-7.75, 11.41, 39.37], [-1.31, 4.51, 39.32], [2.27, 1.63, 38.0], [-2.48, 11.01, 37.87], [-4.8, 11.62, 37.93], [0.29, 14.79, 37.75], [-0.06, 17.19, 37.68], [4.52, 10.71, 37.66], [-0.39, 9.88, 37.62], [-4.44, 6.55, 37.44], [2.38, 13.67, 37.47], [-2.34, 3.54, 37.39], [-7.9, 13.7, 36.13], [-1.5, 6.78, 36.08], [-3.26, 9.99, 36.07], [-7.85, 11.28, 35.95], [-5.5, 10.89, 35.91], [-0.88, 4.45, 35.9], [-5.93, 8.56, 35.86], [-5.61, 13.3, 35.74], [1.1, 12.8, 35.73], [-3.65, 7.7, 35.69], [-2.22, 13.04, 34.37], [-0.25, 7.69, 34.29], [-0.06, 0.38, 34.29], [4.4, 12.84, 34.16], [-2.35, 10.7, 34.07], [2.24, 13.93, 34.07], [0.07, 15.03, 33.97], [-4.63, 11.3, 33.84], [-4.44, 13.7, 33.84], [-2.47, 8.35, 33.76], [-1.04, 3.98, 32.45], [-5.79, 8.59, 32.4], [0.92, 17.8, 32.39], [1.24, 12.84, 32.27], [0.81, 0.78, 32.23], [-3.8, 7.23, 32.23], [-6.0, 13.36, 32.18], [-1.43, 11.4, 32.06], [-3.19, 4.9, 32.06], [-5.95, 10.93, 32.01], [-2.31, 8.12, 30.69], [2.09, 14.2, 30.61], [-0.25, 5.11, 30.61], [-4.32, 11.53, 30.48], [4.52, 10.69, 30.39], [-0.06, 17.17, 30.39], [4.21, 13.1, 30.3], [-9.01, 13.05, 30.16], [-2.2, 10.44, 30.16], [-6.96, 10.04, 30.08], [-3.3, 7.22, 28.76], [-6.11, 13.24, 28.74], [1.3, 13.18, 28.75], [-3.23, 4.78, 28.59], [-0.91, 4.46, 28.54], [-5.47, 10.92, 28.6], [-1.36, 11.8, 28.56], [-0.99, 6.87, 28.37], [-3.56, 9.52, 28.44], [0.93, 1.23, 28.38], [-6.8, 9.8, 27.07], [4.36, 10.88, 26.92], [-4.71, 6.78, 27.0], [-0.22, 9.7, 26.85], [2.25, 13.95, 26.75], [-2.45, 10.63, 26.72], [-4.5, 11.77, 26.69], [-0.01, 4.87, 26.45], [0.13, 16.93, 26.42], [2.12, 11.59, 26.34], [-5.65, 10.42, 25.24], [-1.37, 11.85, 25.23], [5.6, 11.18, 25.1], [-3.44, 9.49, 25.0], [-3.92, 7.26, 24.96], [0.67, 0.68, 25.03], [-1.69, 6.89, 25.24], [3.1, 14.74, 24.83], [-7.61, 11.51, 24.86], [-1.39, 4.64, 24.78]], "largest_force_eV_per_A": 0.029}, "notes_on_the_results": {"warnings": ["In the slab of Gd₂O₃, the elements' potentials have shifted from the bulk's by amounts that differ by 0.41 eV, and their mean places its edges.", "The joined cell has rearranged, moving an atom of Na in Na₂S by 2.6 Å, and another search could end elsewhere."]}, "run_times": ["structure search with the learned potential PET-MAD and D3 (344 atoms): 1,404 s on 16 vCPUs (AMD EPYC).", "r²SCAN+rVV10 potentials and edges of a bulk crystal in our DFT code (3 atoms): 4 s on 16 vCPUs (AMD EPYC).", "HSE06 band edges of a bulk crystal in our DFT code (3 atoms): 6 s on 16 vCPUs (AMD EPYC).", "r²SCAN+rVV10 potentials and edges of a bulk crystal in our DFT code (40 atoms): 15 s on 16 vCPUs (AMD EPYC).", "HSE06 band edges of a bulk crystal in our DFT code (40 atoms): 206 s on 60 vCPUs (AMD EPYC).", "r²SCAN+rVV10 relaxation of a slab in our DFT code, 2 runs (344 atoms): 3,195 to 3,218 s each on 60 vCPUs (Intel Xeon).", "r²SCAN+rVV10 single point of a slab in our DFT code, 2 runs (344 atoms): 840 to 1,178 s each on 60 vCPUs (Intel Xeon).", "r²SCAN+rVV10 relaxation of a slab in our DFT code (144 atoms): 154 s on 16 vCPUs (Intel Xeon).", "r²SCAN+rVV10 single point of a slab in our DFT code (144 atoms): 65 s on 16 vCPUs (Intel Xeon).", "r²SCAN+rVV10 relaxation of a slab in our DFT code, 2 runs (200 atoms): 2,425 to 2,919 s each on 16 vCPUs (Intel Xeon).", "r²SCAN+rVV10 single point of a slab in our DFT code, 2 runs (200 atoms): 1,040 to 2,475 s each on 16 vCPUs (Intel Xeon)."]}